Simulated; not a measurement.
{"formula": "Ba3In2As4", "space_group": "Pnnm", "property": "orbital make-up of the electronic states", "method": {"name": "r²SCAN+rVV10, with Löwdin's projections of the states", "program": "our DFT code", "known_error": "In our tests on 61 crystals, our DFT code and VASP agreed within 0.05 eV on a centre and 1 point on a share nine times in ten, but another choice of orbitals often changes a share by 10 to 60% of itself, and typically moves a centre by 0.1 eV, or by 0.3 for an early metal's d and 0.7 for a metal's p."}, "notes": ["Our DFT code projects the states on free atoms' orbitals, made orthogonal by Löwdin's method, and our own script averages over energy, so counts and shares are approximate.", "A shell's centre is the mean energy of the middle 80% of its filled states, over all its element's atoms, and its marks are the means around their 10% and 90% points. Its count includes its share of the bonds, so a formally empty shell has one too.", "Energies are from the valence-band top, and states are counted down to −17 eV. A shell may have gaps between its marks, so its centre is a mean and needn't be a level. Weight in a distant band can pull a mark far out, and the centre too.", "The shares of the highest filled and the lowest empty state are means over any states that are degenerate with them. Those within 0.3 eV can differ, since a flatter band nearby can outweigh that state.", "The rest of the states lies in shells that aren't named, such as most elements' outer s, or in no orbital, as between the atoms. Most metals' empty p shells aren't projected on, so their neighbours' counts and shares take in part of that weight.", "The empty d shell of Ba is projected on for the shares, and not for the counts.", "The d shell of Ba is wide enough to take in part of the neighbours' states, so its weight in the filled states can be too high.", "These states are calculated without spin–orbit coupling, which would split Ba 5p and In 5p."], "caution": "The crystal's structure or ground state is in some doubt; see the notes after the results.", "values": {"filled_shells": {"Ba 5p": {"electrons_per_atom": 6.0, "centre_eV": -13.23, "lower_mark_eV": -13.6, "upper_mark_eV": -12.2}, "In 5s": {"electrons_per_atom": 1.1, "centre_eV": -5.73, "lower_mark_eV": -10.5, "upper_mark_eV": -4.3}, "In 5p": {"electrons_per_atom": 1.8, "centre_eV": null, "lower_mark_eV": null, "upper_mark_eV": -1.4}, "As 4s": {"electrons_per_atom": 1.7, "centre_eV": -9.87, "lower_mark_eV": -11.6, "upper_mark_eV": -7.1}, "As 4p": {"electrons_per_atom": 4.4, "centre_eV": -1.68, "lower_mark_eV": -4.3, "upper_mark_eV": -0.6}}, "shares_within_0.3_eV_of_the_valence_band_top_percent": {"As 4p": 85, "Ba 5d": 10, "In 5p": 1, "the rest": 4}, "shares_within_0.3_eV_of_the_conduction_band_bottom_percent": {"As 4p": 26, "In 5s": 20, "Ba 5d": 19, "As 4s": 14, "In 5p": 7, "the rest": 14}, "shares_of_the_highest_filled_state_percent": {"As 4p": 92, "Ba 5d": 4, "the rest": 4}, "shares_of_the_lowest_empty_state_percent": {"In 5s": 21, "As 4s": 19, "As 4p": 17, "Ba 5d": 16, "In 5p": 6, "the rest": 21}}, "structure": {"cell": {"a": 7.471, "b": 17.154, "c": 4.523}, "sites": [["Ba", "2a", 0, 0, 0], ["Ba", "4g", 0.3098, 0.2021, 0], ["In", "4g", 0.1296, 0.4172, 0], ["As", "4g", 0.2264, 0.5675, 0], ["As", "4g", 0.2526, 0.8383, 0]], "relaxed_in": "r²SCAN+rVV10", "starting_structure": "a guess, made by putting other elements into another crystal's structure, and relaxing or resizing it with learned potentials"}, "ground_state": {"method": "r²SCAN+rVV10", "program": "our DFT code", "energy_above_hull_meV_per_atom": 0, "magnetic_order": "none"}, "notes_on_the_results": {"notes": ["Part of In 5p lies far down, among the s bands, which pull its lower mark down to −10.8 eV, and can pull its centre too, which comes out at −4.09 eV, so neither is given as a value.", "The highest energy at which Ba 5p holds most of the states is −12.81 eV, and the next band begins 1.75 eV above that.", "The remaining notes are on the crystal's structure and ground state.", "In r²SCAN+rVV10, a gap as narrow as this crystal's is often half the real one, or less."]}, "run_times": {"this_property": ["Our DFT code, r²SCAN+rVV10 single point with density of states, 2 runs (18 atoms, 84 k-points, 384-point k-mesh for the density of states): 80 to 95 s each on 16 vCPUs (AMD EPYC).", "Of these, the runs added for the analysis of the shells (methods run: r²SCAN+rVV10) used 21 vCPU-minutes.", "Of these, the runs added for the analysis of the band edges (methods run: r²SCAN+rVV10) used 25 vCPU-minutes.", "A calculation may also rest on runs that weren't added for it."]}}